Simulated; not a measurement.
{"material": "P6₃/mmc Be(0001) on P2₁/m V₂O₅(001)", "family": "metals on semiconductors and insulators", "design": {"substrate": "V2O5", "film": "Be", "fit": 1}, "method": "One abrupt interface between two stoichiometric slabs in vacuum, at 0 K, with the film strained to the substrate. Each crystal was relaxed beforehand in r²SCAN+rVV10 in VASP. The learned potential PET-MAD ranked its faces and endings, and with D3 chose the arrangement, and but for a ferromagnet set the film's thinning and inner displacements and each slab's far face, which DFT holds as they are. r²SCAN+rVV10 in our DFT code (PAW, 480 eV, dipole correction) relaxed up to 6 Å on each side of the interface, and the same atoms of each slab alone, for up to three pairs of endings. The values are those of the pair with the highest work of separation less what its two cuts cost in the potential. Band edges are those of the unstrained bulk crystals in HSE06, plus any spin–orbit shift from r²SCAN in VASP, lined up by the atoms' potentials in each slab's middle, and followed to the interface along any field there.", "check_against_measurements": {"summary": "The barriers were compared with published measurements on 249 pairs, whatever face was measured and with a pair's two barriers related by its measured gap, and were 0.45 eV off for electrons and 0.53 for holes (root mean square), with the largest misses on wide gaps. Their differences between two substrates under one metal beat predicting none, though for electrons only narrowly without the gaps of over 5 eV, but those between two metals on one substrate didn't: they were 0.44 eV off against 0.38, though 70% of those measured at 0.2 eV or more had the right sign. The works were compared with those of 62 pairs, mostly from liquid drops on ceramics or glass and then raised by 28% (the median by which the solid metals' calculated surface energies exceed their liquids' measured surface tensions), and were 0.76 J/m² too high on average, most of all on nitrides, SiC and diamond, and their differences were worse than predicting none (1.04 against 0.54 J/m²). The dipole is unchecked. Where two metals' barriers were calculated to differ by 0.65 eV or more, the measured difference was typically a third of that, so a ranking of metals is the calculation's, and may not hold in real contacts. The 25 electron barriers that were calculated at 0.6 eV or less, with 1.5 eV or more for holes, were 0.5 eV too low on average. About a fifth of the library was added after this comparison: most of its magnets, ordered alloys and semimetals, every crystal of over 24 atoms, and those with Pr, Nd or a noble gas. Eleven electron barriers with those metals, seven of them Cr's, were then 0.77 eV off, or 0.43 without Cr on BN, which was 2.2 eV too low. Three more were stopped unfinished.", "properties": {"electron barrier": {"bar": "missed, with an error in a change of substrate of 0.63 eV, against a bar of 0.40 and 1.31 for predicting no change", "least_change_taken_as_resolved": "0.65 eV"}, "hole barrier": {"bar": "missed, with an error in a change of substrate of 0.80 eV, against a bar of 0.40 and 1.71 for predicting no change", "least_change_taken_as_resolved": "0.8 eV"}}, "failed": {"a barrier's change between two metals on one substrate": "an error of 0.44 eV, against a bar of 0.40 and 0.38 for predicting no change", "work of separation": "an error in a change of 1.04 J/m², against a bar of 0.45 and 0.54 for predicting no change"}}, "warnings": ["Nothing tests whether the two crystals would react, or whether this interface could be grown. Other faces, endings or oxygen contents can give very different values."], "caution": "Some of these results are doubtful; see the notes after them.", "substrate": {"formula": "V2O5", "space_group": "P2_1/m", "lattice_lengths_A": [6.248, 3.549, 6.996], "face": "(001)", "cells_in_the_ending": 1, "outer_planes_before_relaxing": "O, VO at 1.5 Å, O₂ at 2.2 Å, V at 2.8 Å", "hse06_gap_eV": 2.83, "spin_orbit_coupling_included": false, "bare_ionisation_energy_eV": 9.77, "bare_electron_affinity_eV": 6.94}, "film": {"formula": "Be", "space_group": "P6_3/mmc", "lattice_lengths_A": [2.261, 2.261, 3.574], "face": "(0001)", "cells_in_the_ending": 1, "outer_planes_before_relaxing": "Be, Be at 1.8 Å", "bare_work_function_eV": 5.37}, "fit": "14 cells of Be(0001) on 3 of V₂O₅(001), with [5-4-10] along [100], in 66.5 Å² and 210 atoms; the film is strained by +4.4% and +2.7% in the plane and −0.2% along its normal", "values": {"electron_barrier_eV": 0.29, "hole_barrier_eV": 2.54, "work_of_separation_J_per_m2": 2.49, "shortest_distance_across_A": 1.49, "interface_dipole_eV": -1.86}, "standard_errors": {"electron_barrier_eV": 0.2, "hole_barrier_eV": 0.2}, "definitions": {"electron_barrier_eV": "The substrate's conduction edge less the Fermi level.", "hole_barrier_eV": "The Fermi level less the substrate's valence edge.", "work_of_separation_J_per_m2": "The energy to part the interface into two relaxed slabs, with the film still strained.", "shortest_distance_across_A": "The shortest distance between an atom of the substrate and one of the film.", "interface_dipole_eV": "How far joining raises the film's levels against the substrate's, from where a common vacuum level puts them.", "standard_errors": "Rough allowances for tied endings, a field in a slab or charge in r²SCAN's bands. They aren't statistical, and leave out the method's own error."}, "search": ["the learned potential PET-MAD, with D3's dispersion, relaxed 32 placings, and has a work of separation of 2.48 J/m² for this one", "V₂O₅ ends, before relaxing and in one cell of its face, in O, VO at 1.5 Å, O₂ at 2.2 Å, V at 2.8 Å", "Be ends, before relaxing and in one cell of its face, in Be, Be at 1.8 Å"], "other_endings": [], "bonding": "shortest distance across 1.49 Å (Be–O, the film's atom first); contacts within 1.17 times their covalent radii and 0.7 Å of both atoms' shortest: Be–O 19.5 per nm² at 1.49–1.67 Å", "structure": {"cell_A": [[0.0, 6.248, 0.0], [-10.647, 0.0, 0.0], [0.0, 0.0, 44.8]], "symbols": "O O V O O V O O V O O V O O O O V O O V O O V O O V O O O O V O O V O O V O O V O O O O V O O V O O V O O V O O O O V O O V O O V O O V O O O O V O O V O O V O O V O O O O V O O V O O V O O V O O O O V O O V O O V O O V O O O O V O O V O O V O O V O O Be Be Be Be Be Be Be Be Be Be Be Be Be Be Be Be Be Be Be Be Be Be Be Be Be Be Be Be Be Be Be Be Be Be Be Be Be Be Be Be Be Be Be Be Be Be Be Be Be Be Be Be Be Be Be Be Be Be Be Be Be Be Be Be Be Be Be Be Be Be Be Be Be Be Be Be Be Be Be Be Be Be Be Be", "substrate_atoms": 126, "positions_from_the_learned_potential_A": [[-4.43, 1.88, 6.84], [-4.44, 5.88, 8.22], [-4.43, 1.48, 8.34], [-6.21, 1.51, 8.95], [-4.44, 3.38, 9.08], [-4.44, 4.91, 9.64], [-6.21, 5.21, 10.1], [-4.44, 0.82, 10.58], [-6.21, 1.13, 11.03], [-6.21, 2.66, 11.55], [-4.44, 4.53, 11.73], [-6.21, 4.57, 12.33], [-6.21, 0.15, 12.46], [-4.44, 1.95, 13.83], [-6.21, 4.15, 13.84], [-4.44, 5.95, 15.21], [-4.44, 1.55, 15.35], [-6.21, 1.56, 15.95], [-4.44, 3.43, 16.11], [-4.44, 4.97, 16.64], [-6.21, 5.29, 17.11], [-4.44, 0.85, 17.55], [-6.21, 1.16, 18.02], [-6.21, 2.71, 18.56], [-4.44, 4.58, 18.71], [-6.21, 4.58, 19.31], [-6.21, 0.19, 19.45], [-4.44, 1.99, 20.82], [-6.21, 4.18, 20.83], [-4.45, 5.99, 22.15], [-4.43, 1.73, 22.35], [-6.19, 1.58, 23.02], [-4.45, 3.48, 23.12], [-4.45, 5.09, 23.51], [-6.16, 5.2, 24.26], [-4.43, 0.72, 24.67], [-6.21, 1.14, 24.98], [-6.18, 2.68, 25.65], [-4.45, 4.49, 26.26], [-6.22, 4.47, 26.12], [-6.32, 0.16, 26.63], [-6.86, 4.08, 28.05], [-0.88, 1.88, 6.84], [-0.89, 5.88, 8.22], [-0.89, 1.48, 8.34], [-2.66, 1.51, 8.95], [-0.89, 3.38, 9.08], [-0.89, 4.91, 9.64], [-2.66, 5.21, 10.1], [-0.89, 0.82, 10.58], [-2.67, 1.13, 11.03], [-2.66, 2.66, 11.55], [-0.89, 4.53, 11.73], [-2.66, 4.57, 12.33], [-2.66, 0.15, 12.46], [-0.89, 1.95, 13.83], [-2.66, 4.15, 13.84], [-0.89, 5.95, 15.21], [-0.89, 1.55, 15.35], [-2.66, 1.56, 15.95], [-0.89, 3.43, 16.11], [-0.89, 4.97, 16.64], [-2.66, 5.29, 17.11], [-0.89, 0.85, 17.55], [-2.66, 1.16, 18.02], [-2.66, 2.71, 18.56], [-0.89, 4.58, 18.71], [-2.66, 4.58, 19.31], [-2.66, 0.19, 19.45], [-0.89, 1.99, 20.82], [-2.66, 4.18, 20.83], [-0.94, 5.98, 22.26], [-0.92, 1.64, 22.34], [-2.69, 1.58, 23.0], [-0.88, 3.44, 23.09], [-0.9, 4.98, 23.61], [-2.72, 5.18, 24.21], [-0.9, 0.87, 24.63], [-2.67, 1.1, 25.01], [-2.69, 2.66, 25.68], [-0.82, 4.52, 25.64], [-2.7, 4.44, 26.04], [-2.54, 0.13, 26.56], [-2.17, 4.43, 28.0], [-7.98, 1.88, 6.84], [-7.99, 5.88, 8.22], [-7.98, 1.48, 8.34], [-9.76, 1.51, 8.95], [-7.99, 3.38, 9.08], [-7.99, 4.91, 9.64], [-9.76, 5.21, 10.1], [-7.99, 0.82, 10.58], [-9.76, 1.13, 11.03], [-9.76, 2.66, 11.55], [-7.99, 4.53, 11.73], [-9.76, 4.57, 12.33], [-9.76, 0.15, 12.46], [-7.99, 1.95, 13.83], [-9.76, 4.15, 13.84], [-7.99, 5.95, 15.21], [-7.99, 1.55, 15.35], [-9.76, 1.56, 15.95], [-7.99, 3.43, 16.11], [-7.99, 4.97, 16.64], [-9.76, 5.29, 17.11], [-7.99, 0.85, 17.55], [-9.76, 1.16, 18.02], [-9.76, 2.71, 18.56], [-7.99, 4.58, 18.71], [-9.76, 4.58, 19.31], [-9.76, 0.19, 19.45], [-7.99, 1.99, 20.82], [-9.76, 4.18, 20.83], [-7.92, 5.99, 22.29], [-7.96, 1.64, 22.34], [-9.76, 1.59, 23.0], [-7.98, 3.44, 23.09], [-7.97, 4.98, 23.63], [-9.76, 5.32, 24.12], [-7.98, 0.89, 24.68], [-9.76, 1.11, 24.87], [-9.81, 2.52, 26.07], [-8.05, 4.52, 25.64], [-9.77, 4.55, 26.1], [-9.77, 0.15, 26.54], [-9.55, 4.44, 28.1], [-4.81, 3.53, 37.96], [-5.82, 4.42, 36.15], [-4.81, 3.53, 34.37], [-5.82, 4.43, 32.62], [-4.84, 3.53, 30.8], [-5.63, 4.57, 29.0], [-6.33, 1.74, 37.96], [-7.34, 2.64, 36.15], [-6.33, 1.74, 34.37], [-7.33, 2.66, 32.58], [-6.31, 1.71, 30.77], [-6.89, 2.68, 28.9], [-5.57, 5.76, 37.96], [-6.58, 0.41, 36.15], [-5.57, 5.76, 34.37], [-6.6, 0.41, 32.55], [-5.58, 5.76, 30.85], [-5.86, 0.76, 27.89], [-8.61, 2.19, 37.96], [-9.62, 3.09, 36.15], [-8.61, 2.19, 34.37], [-9.6, 3.1, 32.58], [-8.55, 2.27, 30.64], [-9.9, 3.09, 28.98], [-7.85, 6.21, 37.96], [-8.86, 0.85, 36.15], [-7.85, 6.2, 34.37], [-8.86, 0.88, 32.52], [-7.89, 6.17, 30.73], [-10.06, 1.48, 27.23], [-7.09, 3.97, 37.96], [-8.1, 4.87, 36.15], [-7.09, 3.97, 34.37], [-8.1, 4.89, 32.61], [-7.07, 4.04, 30.87], [-8.13, 4.54, 28.85], [-0.25, 2.64, 37.96], [-1.26, 3.53, 36.15], [-0.25, 2.63, 34.37], [-1.25, 3.52, 32.6], [-0.27, 2.66, 30.81], [-1.46, 3.32, 28.91], [-10.13, 0.4, 37.96], [-0.5, 1.3, 36.15], [-10.13, 0.4, 34.37], [-0.49, 1.31, 32.61], [-10.15, 0.43, 30.79], [-0.61, 1.35, 29.07], [-9.37, 4.42, 37.96], [-10.38, 5.32, 36.15], [-9.37, 4.42, 34.37], [-10.37, 5.33, 32.59], [-9.34, 4.47, 30.85], [-10.18, 5.65, 28.93], [-2.53, 3.08, 37.96], [-3.54, 3.98, 36.15], [-2.53, 3.08, 34.37], [-3.56, 3.97, 32.61], [-2.56, 3.08, 30.84], [-3.44, 4.06, 29.0], [-1.77, 0.85, 37.96], [-2.78, 1.75, 36.15], [-1.77, 0.85, 34.37], [-2.77, 1.75, 32.61], [-1.77, 0.8, 30.82], [-2.83, 1.65, 29.16], [-1.01, 4.87, 37.96], [-2.02, 5.76, 36.15], [-1.01, 4.86, 34.37], [-2.0, 5.75, 32.57], [-0.99, 4.82, 30.82], [-2.11, 6.07, 27.99], [-4.05, 1.3, 37.96], [-5.06, 2.19, 36.15], [-4.05, 1.29, 34.37], [-5.07, 2.19, 32.62], [-4.06, 1.27, 30.93], [-4.83, 2.17, 29.11], [-3.29, 5.31, 37.96], [-4.3, 6.21, 36.15], [-3.29, 5.31, 34.37], [-4.3, 6.2, 32.63], [-3.28, 5.31, 30.88], [-4.27, 0.07, 29.22]], "relaxed_positions_A": [[-4.43, 1.88, 6.84], [-4.44, 5.88, 8.22], [-4.43, 1.48, 8.34], [-6.21, 1.51, 8.95], [-4.44, 3.38, 9.08], [-4.44, 4.91, 9.64], [-6.21, 5.21, 10.1], [-4.44, 0.82, 10.58], [-6.21, 1.13, 11.03], [-6.21, 2.66, 11.55], [-4.44, 4.53, 11.73], [-6.21, 4.57, 12.33], [-6.21, 0.15, 12.46], [-4.44, 1.95, 13.83], [-6.21, 4.15, 13.84], [-4.44, 5.95, 15.21], [-4.44, 1.55, 15.35], [-6.21, 1.56, 15.95], [-4.44, 3.43, 16.11], [-4.44, 4.97, 16.64], [-6.21, 5.29, 17.11], [-4.44, 0.85, 17.55], [-6.21, 1.16, 18.02], [-6.21, 2.71, 18.56], [-4.44, 4.58, 18.71], [-6.21, 4.58, 19.31], [-6.21, 0.19, 19.45], [-4.44, 1.99, 20.82], [-6.21, 4.18, 20.83], [-4.45, 6.01, 22.17], [-4.44, 1.78, 22.36], [-6.19, 1.6, 23.03], [-4.45, 3.5, 23.07], [-4.45, 5.12, 23.53], [-6.17, 5.2, 24.29], [-4.44, 0.7, 24.67], [-6.21, 1.14, 24.99], [-6.14, 2.68, 25.64], [-4.45, 4.52, 26.29], [-6.23, 4.48, 26.14], [-6.34, 0.17, 26.65], [-6.87, 4.11, 28.1], [-0.88, 1.88, 6.84], [-0.89, 5.88, 8.22], [-0.89, 1.48, 8.34], [-2.66, 1.51, 8.95], [-0.89, 3.38, 9.08], [-0.89, 4.91, 9.64], [-2.66, 5.21, 10.1], [-0.89, 0.82, 10.58], [-2.67, 1.13, 11.03], [-2.66, 2.66, 11.55], [-0.89, 4.53, 11.73], [-2.66, 4.57, 12.33], [-2.66, 0.15, 12.46], [-0.89, 1.95, 13.83], [-2.66, 4.15, 13.84], [-0.89, 5.95, 15.21], [-0.89, 1.55, 15.35], [-2.66, 1.56, 15.95], [-0.89, 3.43, 16.11], [-0.89, 4.97, 16.64], [-2.66, 5.29, 17.11], [-0.89, 0.85, 17.55], [-2.66, 1.16, 18.02], [-2.66, 2.71, 18.56], [-0.89, 4.58, 18.71], [-2.66, 4.58, 19.31], [-2.66, 0.19, 19.45], [-0.89, 1.99, 20.82], [-2.66, 4.18, 20.83], [-0.93, 5.99, 22.28], [-0.91, 1.65, 22.34], [-2.69, 1.6, 23.02], [-0.87, 3.45, 23.06], [-0.9, 4.98, 23.63], [-2.71, 5.18, 24.25], [-0.89, 0.88, 24.62], [-2.66, 1.12, 24.98], [-2.73, 2.66, 25.66], [-0.83, 4.42, 25.64], [-2.69, 4.45, 26.08], [-2.51, 0.11, 26.53], [-2.16, 4.45, 28.05], [-7.98, 1.88, 6.84], [-7.99, 5.88, 8.22], [-7.98, 1.48, 8.34], [-9.76, 1.51, 8.95], [-7.99, 3.38, 9.08], [-7.99, 4.91, 9.64], [-9.76, 5.21, 10.1], [-7.99, 0.82, 10.58], [-9.76, 1.13, 11.03], [-9.76, 2.66, 11.55], [-7.99, 4.53, 11.73], [-9.76, 4.57, 12.33], [-9.76, 0.15, 12.46], [-7.99, 1.95, 13.83], [-9.76, 4.15, 13.84], [-7.99, 5.95, 15.21], [-7.99, 1.55, 15.35], [-9.76, 1.56, 15.95], [-7.99, 3.43, 16.11], [-7.99, 4.97, 16.64], [-9.76, 5.29, 17.11], [-7.99, 0.85, 17.55], [-9.76, 1.16, 18.02], [-9.76, 2.71, 18.56], [-7.99, 4.58, 18.71], [-9.76, 4.58, 19.31], [-9.76, 0.19, 19.45], [-7.99, 1.99, 20.82], [-9.76, 4.18, 20.83], [-7.93, 6.0, 22.3], [-7.95, 1.66, 22.34], [-9.75, 1.6, 23.01], [-7.99, 3.46, 23.07], [-7.97, 4.99, 23.64], [-9.76, 5.34, 24.19], [-7.97, 0.88, 24.66], [-9.75, 1.17, 24.87], [-9.81, 2.43, 26.2], [-8.05, 4.45, 25.65], [-9.77, 4.49, 26.1], [-9.8, 0.05, 26.49], [-9.57, 4.41, 28.13], [-4.81, 3.5, 38.07], [-5.82, 4.4, 36.26], [-4.81, 3.5, 34.48], [-5.81, 4.41, 32.71], [-4.87, 3.52, 30.84], [-5.59, 4.58, 29.02], [-6.34, 1.72, 38.07], [-7.34, 2.61, 36.26], [-6.33, 1.71, 34.48], [-7.32, 2.64, 32.64], [-6.31, 1.67, 30.77], [-6.75, 2.72, 28.87], [-5.58, 5.73, 38.07], [-6.58, 0.38, 36.26], [-5.57, 5.73, 34.48], [-6.6, 0.39, 32.63], [-5.6, 5.73, 30.91], [-5.77, 0.7, 27.92], [-8.62, 2.16, 38.07], [-9.63, 3.06, 36.26], [-8.62, 2.16, 34.48], [-9.61, 3.08, 32.66], [-8.53, 2.25, 30.67], [-9.94, 3.09, 29.02], [-7.86, 6.18, 38.07], [-8.87, 0.83, 36.26], [-7.86, 6.18, 34.48], [-8.86, 0.86, 32.61], [-7.9, 6.15, 30.79], [-10.17, 1.32, 27.26], [-7.1, 3.95, 38.07], [-8.11, 4.84, 36.26], [-7.09, 3.94, 34.48], [-8.09, 4.87, 32.69], [-7.06, 4.02, 30.93], [-8.16, 4.51, 28.88], [-0.25, 2.61, 38.07], [-1.26, 3.5, 36.26], [-0.25, 2.6, 34.48], [-1.25, 3.48, 32.68], [-0.28, 2.62, 30.85], [-1.48, 3.32, 28.97], [-10.14, 0.38, 38.07], [-0.5, 1.27, 36.26], [-10.14, 0.37, 34.48], [-0.49, 1.28, 32.7], [-10.16, 0.41, 30.85], [-0.63, 1.32, 29.09], [-9.38, 4.39, 38.07], [-10.39, 5.29, 36.26], [-9.38, 4.39, 34.48], [-10.37, 5.3, 32.68], [-9.34, 4.43, 30.9], [-10.26, 5.57, 29.0], [-2.53, 3.05, 38.07], [-3.54, 3.95, 36.26], [-2.53, 3.05, 34.48], [-3.55, 3.94, 32.69], [-2.59, 3.06, 30.87], [-3.44, 4.01, 29.02], [-1.77, 0.82, 38.07], [-2.78, 1.72, 36.26], [-1.77, 0.82, 34.48], [-2.77, 1.71, 32.68], [-1.77, 0.72, 30.86], [-2.82, 1.64, 29.2], [-1.01, 4.84, 38.07], [-2.02, 5.74, 36.26], [-1.01, 4.84, 34.48], [-1.99, 5.72, 32.65], [-0.99, 4.76, 30.87], [-2.09, 6.11, 27.99], [-4.05, 1.27, 38.07], [-5.06, 2.17, 36.26], [-4.05, 1.27, 34.48], [-5.07, 2.16, 32.69], [-4.06, 1.23, 30.98], [-4.79, 2.15, 29.14], [-3.29, 5.29, 38.07], [-4.3, 6.18, 36.26], [-3.29, 5.28, 34.48], [-4.3, 6.18, 32.71], [-3.3, 5.26, 30.95], [-4.27, 0.03, 29.29]], "largest_force_eV_per_A": 0.039}, "notes_on_the_results": {"known_limit": "The crystals have begun to react or mix, which the values include, where atoms have lost at least half of their shortest bonds to their own crystal and are bonded to the other: 1 O of V₂O₅ (from V to Be) and 2 Be of Be (from Be to O). Against measurements of liquid metals on crystals with a gap, this method's works of separation did worse than predicting no change. They are those of ideal, clean faces, and can be many times the measured ones, above all on diamond, SiC and nitrides.", "warnings": ["The Fermi level has reached r²SCAN's own conduction band, whose carriers hold it back, so the barriers are less sure. The edges are read just behind the relaxed atoms.", "The interface has rearranged, moving an atom of Be in Be by 2.3 Å. The work includes that, and another search could end elsewhere."]}, "run_times": ["structure search with the learned potential PET-MAD and D3 (210 atoms): 637 s on 16 vCPUs (AMD EPYC).", "r²SCAN+rVV10 potentials and edges of a bulk crystal in our DFT code (14 atoms): 6 s on 16 vCPUs (AMD EPYC).", "HSE06 band edges of a bulk crystal in our DFT code (14 atoms): 11 s on 16 vCPUs (AMD EPYC).", "r²SCAN+rVV10 relaxation of a slab in our DFT code, 3 runs (84 to 210 atoms): 33 to 1,346 s each on 16 vCPUs (AMD EPYC).", "r²SCAN+rVV10 single point of a slab in our DFT code, 3 runs (84 to 210 atoms): 43 to 362 s each on 16 vCPUs (AMD EPYC, Intel Xeon)."]}